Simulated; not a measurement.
{"formula": "CaIr4In2Ge4", "space_group": "I-42m", "property": "effective masses", "method": {"name": "r²SCAN without spin–orbit coupling or phonons, as the bare bands' conductivity masses, averaged over each edge's carriers at 300 K", "program": "The DFT code and BoltzTraP2 26.3.1", "known_error": "In our tests against HSE06 with spin–orbit coupling, r²SCAN's mean masses were 8% off for the electrons of 12 semiconductors and 13% off for the holes of nine, which were mostly too light."}, "notes": ["A carrier's mass is the harmonic mean over directions.", "The distance to the next band is the least at one k-point, among the states within 0.1 eV of the edge.", "Spin–orbit coupling on its heavy atoms can change the masses markedly.", "Coordinates of k are in the reciprocal axes of the conventional cell.", "The remaining notes are on the crystal's structure and ground state.", "In an intermetallic compound, boride, carbide or silicide of a transition metal, the gap in r²SCAN can be too wide as well as too narrow.", "With spin–orbit coupling a gap in r²SCAN is usually too narrow, so it needn't be nearer the real one than the gap without."], "values": {"electron_mass_mₑ": 0.92, "electron_masses_by_direction_mₑ": {"in the ab plane": 0.86, "along c": 1.1}, "electron_density_of_states_mass_mₑ": 2.8, "effective_density_of_conduction_states_at_300_K_per_cm3": 1.2e+20, "conduction_bottom_at": "Γ", "distance_to_the_next_conduction_band_eV": 0.0, "hole_mass_mₑ": 0.32, "hole_masses_by_direction_mₑ": {"in the ab plane": 0.43, "along c": 0.21}, "hole_density_of_states_mass_mₑ": 0.52, "effective_density_of_valence_states_at_300_K_per_cm3": 9.5e+18, "valence_top_at": "zone-boundary point k = (0.5, 0.5, 0)", "distance_to_the_next_valence_band_eV": 0.44}, "structure": {"cell": {"a": 6.902, "c": 8.755}, "sites": [["Ca", "2a", 0, 0, 0], ["Ir", "8i", 0.1598, 0.1598, 0.3989], ["In", "4c", 0, 0.5, 0], ["Ge", "8i", 0.1807, 0.1807, 0.6959]], "relaxed_in": "r²SCAN", "starting_structure": "a guess, made by putting other elements into another crystal's structure, and relaxing or resizing it with learned potentials"}, "ground_state": {"method": "r²SCAN", "program": "dft", "energy_above_hull_meV_per_atom": 0, "magnetic_order": "none"}, "notes_on_the_results": {"notes": ["Two bands meet at the conduction bottom, to within 5 meV."]}, "run_times": {"this_property": ["r²SCAN single point with band energies, 2 runs (11 atoms, 5×5×5 k-mesh): 11 s (bands at 1 k-point) and 23 s (bands at 40 k-points) on 4 vCPUs (AMD EPYC).", "r²SCAN single point with band energies, 5 runs (11 atoms, 5×5×5 k-mesh): from 16 s (bands at 174 k-points) to 25 s (bands at 320 k-points) on 16 vCPUs (AMD EPYC), summing to 1.9 min.", "BoltzTraP2, band interpolation and Boltzmann transport (11 atoms, 4 bands, 646 irreducible k-points): 26 s on 4 vCPUs (AMD EPYC).", "Together these used 34 vCPU-minutes."]}}